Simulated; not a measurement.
{"property": "ideal tensile strength", "host": "W", "host_structure": "bcc", "load": "tension along [1 0 0]", "guest": "Pb on 1 of 16 W sites", "cell": "W15Pb", "series": ["The ideal strength of bcc W in tension along [1 0 0], with a guest on 1 of 16 W sites", "The ideal strength of bcc W in tension along [1 0 0], by its share of Pb on W sites"], "definition": "The crystal is stretched along [1 0 0], which is z, with its atoms and the other five stresses relaxed. The x axis is along [0 1 0]. The guests form an ordered, neutral superlattice, whether or not so much would dissolve. Its planes of guests can set the peak, so a random solution's strength may be quite different. The ideal strength is the first peak of the true stress against the engineering strain, along a path that keeps the cell's periodicity and the symmetry that the load leaves. It is an upper bound for a crystal with no defects, and real ones usually fail far below it.", "method": "r²SCAN, PBEsol and RPBE each relaxed the crystal and followed its own path, in VASP 6.6.1 (a patched build), in a cell of 16 atoms with 432 k-points and Methfessel–Paxton smearing of 0.2 eV. All values are from plane waves to 600 eV and the PAW datasets W_sv_GW and Pb_d_GW. Stresses were corrected for the basis's Pulay stress. An optimiser of ours relaxed whatever the load's symmetry leaves free, until what was left should change the stress by about 1% or 0.02 GPa, though a point, even the peak, can be some 6% high where the crystal is about to give way. The highest point was then nudged, within that symmetry, and relaxed again more tightly. A fall of under 2% or 0.12 GPa isn't counted as a peak. The peak is the highest calculated point, so its strain can be off by half a step, and its stress can be about 2% low. The runs had no spin, and at the highest stress a start from parallel moments found no lower state. With no load, the cell was also relaxed from a shake, which found nothing over 0.015 eV lower. The pure host's path, on its own usual k-mesh, was tested near its highest stress, and further back if it was unstable there. The test took the phonons by finite displacements (Phonopy), at the 32 wavevectors of a supercell of 32 atoms with 216 k-points, and long waves in every direction from the elastic constants under that stress. It misses instabilities at other wavevectors, and any that has healed by that strain. Wavevectors are in the conventional cell's reciprocal vectors. There is no spin–orbit coupling, zero-point motion or temperature.", "known_errors": "Values of this sort haven't been checked against measurements. In a sample of cases, a finer k-mesh with less smearing moved most peaks by under 1%, but several metals' by up to 7%. Where a curve pauses, the mesh can also decide whether that pause counts as the first peak, and so change the value severalfold. Single points in a second code, our DFT code, on the same structures gave most peak stresses within 2%, and all over 1 GPa within 6%. A metal's first slope is less certain than its peak. In tests of a metal with a guest, the finer mesh moved changes from the pure host of under 20% by up to 2 percentage points, so a smaller change means little.", "peak_stress_GPa": {"r2SCAN": 23.1, "PBEsol": 20.7, "RPBE": 19.2}, "agreement": "The methods span 3.9 GPa, or 19% of their mean size.", "strain_at_the_peak_percent": {"r2SCAN": 17.5, "PBEsol": 15.0, "RPBE": 16.5}, "how_the_path_ends": {"r2SCAN, PBEsol and RPBE": "The stress passes through a smooth peak."}, "earlier_instability": "Whether a distortion that the path forbids sets in earlier wasn't tested. In r²SCAN, in the pure host, no tested phonon or long wave is clearly unstable at a strain of 12.5%, where the stress is 96% of its highest.", "pure_host_peak_stress_on_the_same_k_points_GPa": {"r2SCAN": 32.3, "PBEsol": 29.8, "RPBE": 27.4}, "change_from_the_pure_host_percent": {"r2SCAN": -28.5, "PBEsol": -30.5, "RPBE": -30.1}, "agreement_on_the_change": "The methods agree on the sign. They span 2 percentage points, or 7% of their mean size.", "unstrained_crystal": {"space_group": "Pm-3m (221)", "conventional_cell_to_which_the_indices_refer_as_a_mean_over_the_supercell": {"r2SCAN": {"a_ang": 3.191}, "PBEsol": {"a_ang": 3.178}, "RPBE": {"a_ang": 3.221}}, "volume_that_the_guest_adds_good_to_about_1_r2SCAN_ang3": 5.7, "structure_r2SCAN": {"cell_ang": [[0.0, 6.381, 0.0], [6.381, 0.0, 0.0], [0.0, 0.0, -6.381]], "atoms_ang": ["W 1.632 4.749 -4.749", "W 4.749 1.632 -4.749", "W 0.000 0.000 -3.191", "W 1.632 1.632 -1.632", "W 3.191 0.000 0.000", "W 0.000 3.191 0.000", "W 1.632 1.632 -4.749", "W 3.191 3.191 -3.191", "W 4.749 1.632 -1.632", "W 1.632 4.749 -1.632", "W 3.191 3.191 0.000", "W 4.749 4.749 -4.749", "W 0.000 3.191 -3.191", "W 3.191 0.000 -3.191", "W 4.749 4.749 -1.632", "Pb 0.000 0.000 0.000"]}}, "path_r2SCAN": {"columns": ["strain_percent", "stress_GPa", "energy_meV_per_atom", "volume_change_percent", "strain_along_x_percent", "strain_along_y_percent", "the_W–W_bond_that_stretches_most_ang"], "rows": ["0.0 | 0.0 | 0.0 | 0.0 | 0.0 | 0.0 | 3.264", "1.0 | 3.42 | 1.7 | 0.4 | -0.3 | -0.3 | 3.301", "2.5 | 8.05 | 10.4 | 1.0 | -0.8 | -0.8 | 3.357", "5.0 | 14.4 | 38.6 | 1.9 | -1.5 | -1.5 | 3.453", "7.5 | 19.0 | 79.7 | 2.6 | -2.3 | -2.3 | 3.551", "10.0 | 21.4 | 128.5 | 3.2 | -3.1 | -3.1 | 3.653", "12.5 | 22.2 | 180.2 | 3.6 | -4.0 | -4.0 | 3.756", "15.0 | 22.7 | 232.4 | 4.0 | -4.9 | -4.9 | 3.857", "17.5 | 23.1 | 284.4 | 4.3 | -5.8 | -5.8 | 3.956", "18.8 | 22.9 | 310.2 | 4.4 | -6.2 | -6.2 | 3.999", "20.0 | 21.4 | 334.8 | 4.2 | -6.8 | -6.8 | 4.023"]}, "path_PBEsol_strain_percent_and_stress_GPa": "0.0 0.0; 1.0 3.25; 2.5 7.68; 5.0 13.7; 7.5 18.1; 10.0 20.2; 12.5 20.6; 15.0 20.7; 17.5 20.5; 20.0 16.8", "path_RPBE_strain_percent_and_stress_GPa": "0.0 -0.02; 1.0 2.97; 2.5 7.01; 5.0 12.5; 7.5 16.3; 10.0 18.3; 12.5 18.7; 15.0 19.0; 16.5 19.2; 17.5 19.1; 18.8 18.6; 20.0 16.8", "at_the_highest_stress_r2SCAN": {"space_group": "P4/mmm (123)", "stresses_xx_yy_zz_yz_xz_xy_GPa_tension_positive": [0.02, 0.02, 23.1, 0.0, 0.0, 0.0], "bonds_in_the_cell_with_their_lengths_unstrained_and_here_ang": ["4 W–W: 3.26 to 3.96", "2 W–Pb: 3.19 to 3.75", "6 W–W: 3.19 to 3.75", "4 W–W: 3.12 to 3.54", "8 W–W: 2.74 to 2.89", "16 W–W: 2.79 to 2.90", "8 W–Pb: 2.83 to 2.92", "4 more sets", "12 W–W: 3.19 to 3.01", "4 W–Pb: 3.19 to 3.01", "8 W–W: 3.26 to 3.04"], "structure": {"cell_ang": [[0.0, 6.013, 0.0], [6.013, 0.0, 0.0], [0.0, 0.0, -7.498]], "atoms_ang": ["W 1.521 4.493 -5.520", "W 4.493 1.521 -5.520", "W 0.000 0.000 -3.749", "W 1.521 1.521 -1.978", "W 3.007 0.000 0.000", "W 0.000 3.007 0.000", "W 1.521 1.521 -5.520", "W 3.007 3.007 -3.749", "W 4.493 1.521 -1.978", "W 1.521 4.493 -1.978", "W 3.007 3.007 0.000", "W 4.493 4.493 -5.520", "W 0.000 3.007 -3.749", "W 3.007 0.000 -3.749", "W 4.493 4.493 -1.978", "Pb 0.000 0.000 0.000"]}}, "run_times": ["r²SCAN relaxation of the crystal, in VASP, 2 runs (1 atoms): 32 to 237 s each on 16 vCPUs (AMD EPYC).", "r²SCAN relaxations of the crystal with its guest, in VASP (16 atoms): 1,141 s on 32 vCPUs (AMD EPYC).", "r²SCAN relaxations along the path, in VASP, 3 runs (16 atoms): 1,417 to 1,654 s each on 32 vCPUs (AMD EPYC, Intel Xeon).", "r²SCAN relaxations along the path, in VASP, 2 runs (1 atoms): 268 to 558 s each on 16 vCPUs (AMD EPYC, Intel Xeon).", "r²SCAN phonons and stiffness of the unstrained crystal, in VASP (32 atoms): 3,227 s on 32 vCPUs (AMD EPYC).", "r²SCAN phonons and stiffness of the strained crystal, in VASP (32 atoms): 3,021 s on 32 vCPUs (AMD EPYC).", "r²SCAN single point at the peak, and a trial of moments, in VASP (16 atoms): 1,025 s on 32 vCPUs (AMD EPYC).", "PBEsol relaxation of the crystal, in VASP (16 atoms): 361 s on 32 vCPUs (AMD EPYC).", "PBEsol relaxations along the path, in VASP, 3 runs (16 atoms): 1,279 to 1,316 s each on 32 vCPUs (AMD EPYC).", "PBEsol relaxation of the crystal, in VASP (1 atoms): 34 s on 16 vCPUs (Intel Xeon).", "PBEsol relaxations along the path, in VASP (1 atoms): 265 s on 16 vCPUs (AMD EPYC).", "RPBE relaxation of the crystal, in VASP (16 atoms): 317 s on 32 vCPUs (AMD EPYC).", "RPBE relaxations along the path, in VASP, 3 runs (16 atoms): 1,017 to 1,601 s each on 32 vCPUs (AMD EPYC).", "RPBE relaxation of the crystal, in VASP (1 atoms): 74 s on 16 vCPUs (AMD EPYC).", "RPBE relaxations along the path, in VASP (1 atoms): 141 s on 16 vCPUs (Intel Xeon)."]}